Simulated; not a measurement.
{"series": "On Ir(111) with an adatom, one Ir atom takes 1 of an anionic ligand", "what_changes": "the ligand", "about": "These values are gathered from the members' own records, and the series may have further members that aren't given here. A pair of members is compared in the methods that have both. The methods disagree on it if two put it in opposite orders, each by more than any stated margin, and it's otherwise too close to tell if one is within that margin. Signs are counted likewise. A percentage is null where the mean size is within the margin. Agreement between methods doesn't show that they're right.", "quantities": [{"quantity": "the energy to take up the last ligand from its acid, in eV", "methods_and_checks": ["A model of a step in thermal atomic layer etching. Materials and reagents are varied systematically, so this pair needn't be a known or workable etch. Each value is the energy of its equation's right side less the left, so a large positive one is a very unfavourable step. What isn't in square brackets is a gas. Each gas is the one written molecule, though some would condense or form dimers, as those of Al and Ga do strongly. Plane-wave PAW DFT, with no zero-point terms. Learned potentials proposed the structures, r²SCAN+rVV10 converged them, and any other method is a single point on those. RPBE has no dispersion term, so can put a state that dispersion binds, as it does a large adsorbed molecule, far too high. This sort of step hasn't been checked against measurements on surfaces."], "members": [{"member": "HCOO", "note": "[surface] + HCOOH → [Ir with 1 HCOO] + 0.5 H₂.", "r²SCAN+rVV10": -1.71, "rev-vdW-DF2": -1.41, "RPBE": -0.68}, {"member": "acac", "note": "[surface] + Hacac → [Ir with 1 acac] + 0.5 H₂. acac is acetylacetonate.", "r²SCAN+rVV10": -2.02, "rev-vdW-DF2": -1.73, "RPBE": -1.06}, {"member": "hfac", "note": "[surface] + Hhfac → [Ir with 1 hfac] + 0.5 H₂. hfac is hexafluoroacetylacetonate.", "r²SCAN+rVV10": -2.03, "rev-vdW-DF2": -1.72, "RPBE": -1.06}], "agreement": {"margin": 0.03, "all methods but RPBE": {"on_each_member's_sign": {"agree": 3, "disagree": 0}, "on_each_pair's_order": {"agree": 2, "disagree": 0, "too_close_to_tell": 1}}, "all methods": {"on_each_member's_sign": {"agree": 3, "disagree": 0}, "on_each_pair's_order": {"agree": 2, "disagree": 0, "too_close_to_tell": 1}}, "rev-vdW-DF2 against r²SCAN+rVV10": {"on_each_member's_sign": {"agree": 3, "disagree": 0}, "on_each_pair's_order": {"agree": 2, "disagree": 0, "too_close_to_tell": 1}, "mean_difference": 0.3, "mean_absolute_difference_as_percent_of_the_mean_size": 15.6, "mean_absolute_difference_in_changes_between_members_as_percent_of_their_mean_size": 6.2}, "RPBE against r²SCAN+rVV10": {"on_each_member's_sign": {"agree": 3, "disagree": 0}, "on_each_pair's_order": {"agree": 2, "disagree": 0, "too_close_to_tell": 1}, "mean_difference": 0.987, "mean_absolute_difference_as_percent_of_the_mean_size": 51.4, "mean_absolute_difference_in_changes_between_members_as_percent_of_their_mean_size": 21.9}}}, {"quantity": "the energy for the atom to leave with its ligands, in eV", "methods_and_checks": ["A model of a step in thermal atomic layer etching. Materials and reagents are varied systematically, so this pair needn't be a known or workable etch. Each value is the energy of its equation's right side less the left, so a large positive one is a very unfavourable step. What isn't in square brackets is a gas. Each gas is the one written molecule, though some would condense or form dimers, as those of Al and Ga do strongly. Plane-wave PAW DFT, with no zero-point terms. Learned potentials proposed the structures, r²SCAN+rVV10 converged them, and any other method is a single point on those. RPBE has no dispersion term, so can put a state that dispersion binds, as it does a large adsorbed molecule, far too high. This sort of step hasn't been checked against measurements on surfaces."], "members": [{"member": "HCOO", "note": "[Ir with 1 HCOO] → [flat surface] + Ir(HCOO). In r²SCAN+rVV10 another spin of Ir(HCOO) lies within 0.3 eV, which the other methods didn't calculate and may prefer.", "r²SCAN+rVV10": 6.4, "rev-vdW-DF2": 6.26, "RPBE": 4.89}, {"member": "acac", "note": "[Ir with 1 acac] → [flat surface] + Ir(acac).", "r²SCAN+rVV10": 5.68, "rev-vdW-DF2": 5.28, "RPBE": 4.21}, {"member": "hfac", "note": "[Ir with 1 hfac] → [flat surface] + Ir(hfac).", "r²SCAN+rVV10": 5.53, "rev-vdW-DF2": 5.11, "RPBE": 4.08}], "agreement": {"margin": 0.03, "all methods but RPBE": {"on_each_member's_sign": {"agree": 3, "disagree": 0}, "on_each_pair's_order": {"agree": 3, "disagree": 0}}, "all methods": {"on_each_member's_sign": {"agree": 3, "disagree": 0}, "on_each_pair's_order": {"agree": 3, "disagree": 0}}, "rev-vdW-DF2 against r²SCAN+rVV10": {"on_each_member's_sign": {"agree": 3, "disagree": 0}, "on_each_pair's_order": {"agree": 3, "disagree": 0}, "mean_difference": -0.32, "mean_absolute_difference_as_percent_of_the_mean_size": 5.5, "mean_absolute_difference_in_changes_between_members_as_percent_of_their_mean_size": 32.2}, "RPBE against r²SCAN+rVV10": {"on_each_member's_sign": {"agree": 3, "disagree": 0}, "on_each_pair's_order": {"agree": 3, "disagree": 0}, "mean_difference": -1.48, "mean_absolute_difference_as_percent_of_the_mean_size": 25.2, "mean_absolute_difference_in_changes_between_members_as_percent_of_their_mean_size": 6.9}}}, {"quantity": "the energy of the whole removal from this site, in eV", "methods_and_checks": ["A model of a step in thermal atomic layer etching. Materials and reagents are varied systematically, so this pair needn't be a known or workable etch. Each value is the energy of its equation's right side less the left, so a large positive one is a very unfavourable step. What isn't in square brackets is a gas. Each gas is the one written molecule, though some would condense or form dimers, as those of Al and Ga do strongly. Plane-wave PAW DFT, with no zero-point terms. Learned potentials proposed the structures, r²SCAN+rVV10 converged them, and any other method is a single point on those. RPBE has no dispersion term, so can put a state that dispersion binds, as it does a large adsorbed molecule, far too high. This sort of step hasn't been checked against measurements on surfaces."], "members": [{"member": "HCOO", "note": "[surface] + HCOOH → [flat surface] + Ir(HCOO) + 0.5 H₂. In r²SCAN+rVV10 another spin of Ir(HCOO) lies within 0.3 eV, which the other methods didn't calculate and may prefer.", "r²SCAN+rVV10": 4.69, "rev-vdW-DF2": 4.86, "RPBE": 4.22}, {"member": "acac", "note": "[surface] + Hacac → [flat surface] + Ir(acac) + 0.5 H₂.", "r²SCAN+rVV10": 3.66, "rev-vdW-DF2": 3.55, "RPBE": 3.15}, {"member": "hfac", "note": "[surface] + Hhfac → [flat surface] + Ir(hfac) + 0.5 H₂.", "r²SCAN+rVV10": 3.5, "rev-vdW-DF2": 3.39, "RPBE": 3.01}], "agreement": {"margin": 0.03, "all methods but RPBE": {"on_each_member's_sign": {"agree": 3, "disagree": 0}, "on_each_pair's_order": {"agree": 3, "disagree": 0}}, "all methods": {"on_each_member's_sign": {"agree": 3, "disagree": 0}, "on_each_pair's_order": {"agree": 3, "disagree": 0}}, "rev-vdW-DF2 against r²SCAN+rVV10": {"on_each_member's_sign": {"agree": 3, "disagree": 0}, "on_each_pair's_order": {"agree": 3, "disagree": 0}, "mean_difference": -0.0167, "mean_absolute_difference_as_percent_of_the_mean_size": 3.3, "mean_absolute_difference_in_changes_between_members_as_percent_of_their_mean_size": 23.5}, "RPBE against r²SCAN+rVV10": {"on_each_member's_sign": {"agree": 3, "disagree": 0}, "on_each_pair's_order": {"agree": 3, "disagree": 0}, "mean_difference": -0.49, "mean_absolute_difference_as_percent_of_the_mean_size": 12.4, "mean_absolute_difference_in_changes_between_members_as_percent_of_their_mean_size": 3.4}}}, {"quantity": "the energy of the whole removal from the bulk crystal, in eV", "methods_and_checks": ["A model of a step in thermal atomic layer etching. Materials and reagents are varied systematically, so this pair needn't be a known or workable etch. Each value is the energy of its equation's right side less the left, so a large positive one is a very unfavourable step. What isn't in square brackets is a gas. Each gas is the one written molecule, though some would condense or form dimers, as those of Al and Ga do strongly. Plane-wave PAW DFT, with no zero-point terms. Learned potentials proposed the structures, r²SCAN+rVV10 converged them, and any other method is a single point on those. RPBE has no dispersion term, so can put a state that dispersion binds, as it does a large adsorbed molecule, far too high. This sort of step hasn't been checked against measurements on surfaces."], "members": [{"member": "HCOO", "note": "[Ir's share of the crystal] + HCOOH → Ir(HCOO) + 0.5 H₂. In r²SCAN+rVV10 another spin of Ir(HCOO) lies within 0.3 eV, which the other methods didn't calculate and may prefer.", "r²SCAN+rVV10": 6.83, "rev-vdW-DF2": 6.84, "RPBE": 6.01}, {"member": "acac", "note": "[Ir's share of the crystal] + Hacac → Ir(acac) + 0.5 H₂.", "r²SCAN+rVV10": 5.8, "rev-vdW-DF2": 5.53, "RPBE": 4.94}, {"member": "hfac", "note": "[Ir's share of the crystal] + Hhfac → Ir(hfac) + 0.5 H₂.", "r²SCAN+rVV10": 5.63, "rev-vdW-DF2": 5.37, "RPBE": 4.8}], "agreement": {"margin": 0.03, "all methods but RPBE": {"on_each_member's_sign": {"agree": 3, "disagree": 0}, "on_each_pair's_order": {"agree": 3, "disagree": 0}}, "all methods": {"on_each_member's_sign": {"agree": 3, "disagree": 0}, "on_each_pair's_order": {"agree": 3, "disagree": 0}}, "rev-vdW-DF2 against r²SCAN+rVV10": {"on_each_member's_sign": {"agree": 3, "disagree": 0}, "on_each_pair's_order": {"agree": 3, "disagree": 0}, "mean_difference": -0.173, "mean_absolute_difference_as_percent_of_the_mean_size": 3.0, "mean_absolute_difference_in_changes_between_members_as_percent_of_their_mean_size": 23.3}, "RPBE against r²SCAN+rVV10": {"on_each_member's_sign": {"agree": 3, "disagree": 0}, "on_each_pair's_order": {"agree": 3, "disagree": 0}, "mean_difference": -0.837, "mean_absolute_difference_as_percent_of_the_mean_size": 13.7, "mean_absolute_difference_in_changes_between_members_as_percent_of_their_mean_size": 3.3}}}]}